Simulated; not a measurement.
{"series": "Reactions with (CH3)3CNH2 in the gas: protolysis, by its H–(CH3)3CNH, at a precursor's CH3", "what_changes": "the precursor, which may be a fragment of one or the product of its earlier exchanges, and may never have been made", "about": "These values are gathered from the members' own records, and the series may have further members that aren't given here. A pair of members is compared in the methods that have both. The methods disagree on it if two put it in opposite orders, each by more than any stated margin, and it's otherwise too close to tell if one is within that margin. Signs are counted likewise. A percentage is null where the mean size is within the margin. Agreement between methods doesn't show that they're right.", "quantities": [{"quantity": "the reaction's enthalpy at 298 K, in kJ/mol", "methods_and_checks": ["Single points in def2-TZVPD in PySCF, on ωB97X-D3(BJ) structures (or in a few cases ωB97X-V's) that the learned potential OrbMol-v2 proposed, with harmonic thermal terms. Each is one reaction of free molecules in the gas, which was listed by rule, and the pair may react faster in another way. Against measurements on small molecules, ωB97M-V missed three of our five marks. Its reaction enthalpies are off by 7 kJ/mol on average (8%) in 27 cases with no transition metal, which passed, and by 20 (24%) in 14 with one, which missed. Its 16 rates of abstraction are off threefold on average, which passed. Its 12 other rates are off twentyfold, and their changes between like cases by 106%, which missed. The worst are its only two of transition metals: Ti(NMe2)4 with NH3 is ten million times too slow, for no known reason, and Fe(CO)4 with H2, which changes spin, 20,000 times too fast. Its 20 activation energies are off by 7 kJ/mol (42%), which missed. In that order CCSD(T), which lacks that Ti case, is off by 6%, 16%, elevenfold, eightfold and 21%. Four more cases have no calculated rate. Nearly all the rates are of silanes and germanes, and none is of Mo, W, Ru, Rh or Ir, nor of an exchange between centres, a silylation, an addition to an oxo or a transfer of O."], "members": [{"member": "Al(CH3)2Cl + (CH3)3CNH2 → Al((CH3)3CNH)(CH3)Cl + CH4", "ωB97M-V": -93.5, "PW6B95-D3(BJ)": -96.5, "PBE0-D3(BJ)": -90.3, "r²SCAN-D4": -96.4}, {"member": "Al(CH3)3 + (CH3)3CNH2 → Al((CH3)3CNH)(CH3)2 + CH4", "ωB97M-V": -98.3, "PW6B95-D3(BJ)": -101.1, "PBE0-D3(BJ)": -94.7, "r²SCAN-D4": -101.1}, {"member": "AlH(CH3)2 + (CH3)3CNH2 → AlH((CH3)3CNH)(CH3) + CH4", "ωB97M-V": -99.3, "PW6B95-D3(BJ)": -102.5, "PBE0-D3(BJ)": -96.1, "r²SCAN-D4": -102.6}, {"member": "Ga(CH3)3 + (CH3)3CNH2 → Ga((CH3)3CNH)(CH3)2 + CH4", "ωB97M-V": -64.6, "PW6B95-D3(BJ)": -67.8, "PBE0-D3(BJ)": -62.4, "r²SCAN-D4": -69.3}, {"member": "In(CH3)3 + (CH3)3CNH2 → In((CH3)3CNH)(CH3)2 + CH4", "ωB97M-V": -46.2, "PW6B95-D3(BJ)": -49.2, "PBE0-D3(BJ)": -43.9, "r²SCAN-D4": -50.8}, {"member": "Pt(CH3)2(cod) + (CH3)3CNH2 → Pt((CH3)3CNH)(CH3)(cod) + CH4 (cod is 1,5-cyclooctadiene, C8H12)", "ωB97M-V": -0.3, "PW6B95-D3(BJ)": -6.7, "PBE0-D3(BJ)": -3.3, "r²SCAN-D4": -9.0}, {"member": "Pt(MeCp)(CH3)3 + (CH3)3CNH2 → Pt((CH3)3CNH)(MeCp)(CH3)2 + CH4 (MeCp is methylcyclopentadienyl, C6H7)", "note": "Its own record has doubts.", "ωB97M-V": 27.4, "PW6B95-D3(BJ)": 21.3, "PBE0-D3(BJ)": 29.0, "r²SCAN-D4": 20.6}, {"member": "Ti(CH3)Cl3 + (CH3)3CNH2 → Ti((CH3)3CNH)Cl3 + CH4", "ωB97M-V": -116.3, "PW6B95-D3(BJ)": -124.4, "PBE0-D3(BJ)": -121.6, "r²SCAN-D4": -126.2}], "agreement": {"margin": 4.0, "all methods": {"on_each_member's_sign": {"agree": 7, "disagree": 0, "too_close_to_tell": 1}, "on_each_pair's_order": {"agree": 27, "disagree": 0, "too_close_to_tell": 1}}, "PW6B95-D3(BJ) against ωB97M-V": {"on_each_member's_sign": {"agree": 7, "disagree": 0, "too_close_to_tell": 1}, "on_each_pair's_order": {"agree": 27, "disagree": 0, "too_close_to_tell": 1}, "mean_difference": -4.48, "mean_absolute_difference_as_percent_of_the_mean_size": 6.6, "mean_absolute_difference_in_changes_between_members_as_percent_of_their_mean_size": 3.8}, "PBE0-D3(BJ) against ωB97M-V": {"on_each_member's_sign": {"agree": 7, "disagree": 0, "too_close_to_tell": 1}, "on_each_pair's_order": {"agree": 27, "disagree": 0, "too_close_to_tell": 1}, "mean_difference": 0.975, "mean_absolute_difference_as_percent_of_the_mean_size": 4.5, "mean_absolute_difference_in_changes_between_members_as_percent_of_their_mean_size": 5.8}, "r²SCAN-D4 against ωB97M-V": {"on_each_member's_sign": {"agree": 7, "disagree": 0, "too_close_to_tell": 1}, "on_each_pair's_order": {"agree": 27, "disagree": 0, "too_close_to_tell": 1}, "mean_difference": -5.46, "mean_absolute_difference_as_percent_of_the_mean_size": 8.0, "mean_absolute_difference_in_changes_between_members_as_percent_of_their_mean_size": 5.3}}}, {"quantity": "the enthalpy of the fastest path's highest saddle over the free reactants at 298 K, in kJ/mol", "methods_and_checks": ["Single points in def2-TZVPD in PySCF, on ωB97X-D3(BJ) structures (or in a few cases ωB97X-V's) that the learned potential OrbMol-v2 proposed, with harmonic thermal terms. Each is one reaction of free molecules in the gas, which was listed by rule, and the pair may react faster in another way. Against measurements on small molecules, ωB97M-V missed three of our five marks. Its reaction enthalpies are off by 7 kJ/mol on average (8%) in 27 cases with no transition metal, which passed, and by 20 (24%) in 14 with one, which missed. Its 16 rates of abstraction are off threefold on average, which passed. Its 12 other rates are off twentyfold, and their changes between like cases by 106%, which missed. The worst are its only two of transition metals: Ti(NMe2)4 with NH3 is ten million times too slow, for no known reason, and Fe(CO)4 with H2, which changes spin, 20,000 times too fast. Its 20 activation energies are off by 7 kJ/mol (42%), which missed. In that order CCSD(T), which lacks that Ti case, is off by 6%, 16%, elevenfold, eightfold and 21%. Four more cases have no calculated rate. Nearly all the rates are of silanes and germanes, and none is of Mo, W, Ru, Rh or Ir, nor of an exchange between centres, a silylation, an addition to an oxo or a transfer of O."], "members": [{"member": "Al(CH3)2Cl + (CH3)3CNH2 → Al((CH3)3CNH)(CH3)Cl + CH4", "ωB97M-V": 12.2, "PW6B95-D3(BJ)": 10.4, "PBE0-D3(BJ)": -2.0, "r²SCAN-D4": -7.9}, {"member": "Al(CH3)3 + (CH3)3CNH2 → Al((CH3)3CNH)(CH3)2 + CH4", "ωB97M-V": 14.0, "PW6B95-D3(BJ)": 12.5, "PBE0-D3(BJ)": 0.7, "r²SCAN-D4": -5.7}, {"member": "AlH(CH3)2 + (CH3)3CNH2 → AlH((CH3)3CNH)(CH3) + CH4", "ωB97M-V": 12.6, "PW6B95-D3(BJ)": 10.2, "PBE0-D3(BJ)": -1.6, "r²SCAN-D4": -8.1}, {"member": "Ga(CH3)3 + (CH3)3CNH2 → Ga((CH3)3CNH)(CH3)2 + CH4", "ωB97M-V": 61.0, "PW6B95-D3(BJ)": 61.8, "PBE0-D3(BJ)": 49.3, "r²SCAN-D4": 41.7}, {"member": "In(CH3)3 + (CH3)3CNH2 → In((CH3)3CNH)(CH3)2 + CH4", "ωB97M-V": 64.3, "PW6B95-D3(BJ)": 65.5, "PBE0-D3(BJ)": 54.3, "r²SCAN-D4": 45.8}, {"member": "Pt(CH3)2(cod) + (CH3)3CNH2 → Pt((CH3)3CNH)(CH3)(cod) + CH4 (cod is 1,5-cyclooctadiene, C8H12)", "ωB97M-V": 161.2, "PW6B95-D3(BJ)": 161.2, "PBE0-D3(BJ)": 149.6, "r²SCAN-D4": 145.9}, {"member": "Pt(MeCp)(CH3)3 + (CH3)3CNH2 → Pt((CH3)3CNH)(MeCp)(CH3)2 + CH4 (MeCp is methylcyclopentadienyl, C6H7)", "note": "Its own record has doubts.", "ωB97M-V": 191.8, "PBE0-D3(BJ)": 172.3, "r²SCAN-D4": 159.9}, {"member": "Ti(CH3)Cl3 + (CH3)3CNH2 → Ti((CH3)3CNH)Cl3 + CH4", "ωB97M-V": 70.8, "PW6B95-D3(BJ)": 61.0, "PBE0-D3(BJ)": 50.3, "r²SCAN-D4": 47.7}], "agreement": {"margin": 4.0, "all methods": {"on_each_member's_sign": {"agree": 5, "disagree": 3}, "on_each_pair's_order": {"agree": 22, "disagree": 1, "too_close_to_tell": 5}}, "PBE0-D3(BJ) against ωB97M-V": {"on_each_member's_sign": {"agree": 5, "disagree": 0, "too_close_to_tell": 3}, "on_each_pair's_order": {"agree": 22, "disagree": 0, "too_close_to_tell": 6}, "mean_difference": -14.4, "mean_absolute_difference_as_percent_of_the_mean_size": 19.6, "mean_absolute_difference_in_changes_between_members_as_percent_of_their_mean_size": 5.6}, "r²SCAN-D4 against ωB97M-V": {"on_each_member's_sign": {"agree": 5, "disagree": 3}, "on_each_pair's_order": {"agree": 23, "disagree": 0, "too_close_to_tell": 5}, "mean_difference": -21.1, "mean_absolute_difference_as_percent_of_the_mean_size": 28.7, "mean_absolute_difference_in_changes_between_members_as_percent_of_their_mean_size": 6.6}, "PW6B95-D3(BJ) against ωB97M-V": {"on_each_member's_sign": {"agree": 7, "disagree": 0}, "on_each_pair's_order": {"agree": 15, "disagree": 1, "too_close_to_tell": 5}, "mean_difference": -1.93, "mean_absolute_difference_as_percent_of_the_mean_size": 4.4, "mean_absolute_difference_in_changes_between_members_as_percent_of_their_mean_size": 6.7}}}]}